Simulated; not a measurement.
{"formula": "LiPd(IO3)4", "space_group": "P-1", "property": "magnetic ground state among collinear orders", "method": {"name": "r²SCAN+rVV10", "program": "dft", "known_error": "On insulators without a U in our tests, it told rightly whether a magnet has a net moment or is an antiferromagnet in 124 of 135, missed measured ordered moments by 0.4 μB on average, and gave an order to 9 of 22 that really have none. Its competing phases and elements may have used any of our builds. Put on one zero, their energies agreed within 0.13 meV per atom in nine of ten, but about one magnetic run in fifty ended in another state."}, "notes": ["The moments are spins alone, and a site's is that within a sphere whose radius is about 0.4 of its atom's shortest bond.", "A label such as O4 counts that element's sites, in the structure's order.", "The values with spin–orbit coupling rest on a further run, with no atom moved and the spins started along c. All the others leave it out.", "Without a U, the gap in r²SCAN+rVV10 of a compound with moments on an open d shell can be several times too narrow."], "caution": "Some of these results are doubtful; see the notes after them.", "values": {"magnetic_order": "antiferromagnetic", "kind_of_order_is_decided_in_this_method": true, "net_moment_μB_per_formula_unit": 0.0, "site_moments_μB": {"Pd": [0.57, -0.57], "O4": [0.09, -0.09]}, "with_spin_orbit": {"sizes_of_spin_moments_μB": {"Pd": 0.56}}, "without_it_on_the_same_k_points": {"sizes_of_spin_moments_μB": {"Pd": 0.57}}, "list_of_orders": [{"order": "the ground state's order (spins opposed in all of the Pd–Pd pairs at 4.87 Å, all at 6.22 Å and none at 8.30 Å)", "energy_meV_per_magnetic_atom": -5.2}, {"order": "spins opposed in all of the Pd–Pd pairs at 4.87 Å, all at 6.22 Å and all at 8.30 Å", "energy_meV_per_magnetic_atom": -5.1}, {"order": "spins opposed in all of the Pd–Pd pairs at 4.87 Å, none at 6.22 Å and all at 8.30 Å", "energy_meV_per_magnetic_atom": -4.9}, {"order": "spins opposed in all of the Pd–Pd pairs at 4.87 Å, none at 6.22 Å and none at 8.30 Å", "energy_meV_per_magnetic_atom": -4.9}, {"order": "parallel spins", "energy_meV_per_magnetic_atom": 0}]}, "structure": {"cell": {"a": 4.873, "b": 6.223, "c": 8.301, "alpha": 89.89, "beta": 89.63, "gamma": 90.73}, "sites": [["Li", "1a", 0, 0, 0], ["Pd", "1c", 0, 0.5, 0], ["I", "2i", 0.0207, 0.7513, 0.6562], ["I", "2i", 0.477, 0.7571, 0.2628], ["O", "2i", 0.1477, 0.7483, 0.8693], ["O", "2i", 0.2412, -0.0215, 0.5979], ["O", "2i", 0.2461, 0.5426, 0.5849], ["O", "2i", 0.2682, 0.2447, 0.8969], ["O", "2i", 0.2599, 0.5244, 0.1877], ["O", "2i", 0.263, 0.969, 0.1885]], "relaxed_in": "r²SCAN+rVV10", "starting_structure": "a guess, made by putting other elements into another crystal's structure, and relaxing or resizing it with learned potentials"}, "ground_state": {"method": "r²SCAN+rVV10", "program": "dft", "energy_above_hull_meV_per_atom": 2}, "notes_on_the_results": {"notes": ["By their coarse meshes of k-points, the list's energies can be several meV off.", "The crystal's relaxation moved far from the starting structure.", "Spins are opposed in all of the Pd–Pd pairs at 4.87 Å and in all at 6.22 Å. The spins form alternating (1 −1 0) layers, 3.9 Å apart.", "This is the lowest state found from 13 collinear starts. The list's distances and energies, per Pd, are from rougher runs with fewer k-points, on the structure relaxed from parallel spins. With the two compared states relaxed and with the full k-points, this state lies 5.4 meV per Pd below parallel spins. The list leaves out further states, from −0.1 up."]}}